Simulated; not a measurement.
{"series": "Adsorption of chlorinating gases on bare monoclinic HfO₂(001)", "what_changes": "the gas", "about": "These values are gathered from the members' own records, and the series may have further members that aren't given here. A pair of members is compared in the methods that have both. The methods disagree on it if two put it in opposite orders, each by more than any stated margin, and it's otherwise too close to tell if one is within that margin. Signs are counted likewise. A percentage is null where the mean size is within the margin. Agreement between methods doesn't show that they're right.", "quantities": [{"quantity": "adsorption energy, in eV", "methods_and_checks": ["Plane-wave PAW DFT, with one adsorbate in a periodic slab's cell. A learned potential proposed the poses, r²SCAN+rVV10 relaxed the best, and the other functionals took its lowest structure, which they relaxed again on metals and left as it was elsewhere, so another form may be lower in them. Each value is for the lowest structure found in which the adsorbate stays whole, counted from the clean slab and the free adsorbate, and is negative for binding. A member that reacted in every start, or in effect in its lowest structure, is missing. Reactions weren't searched for and no barrier was calculated, so a member with no remark on a lower product may be only metastable too. Members can also differ in their cell, as each one's coverage shows, and unlike surfaces in their slab's thickness and in how fully they're ended."], "members": [{"member": "Cl2", "note": "0.9 per nm²; Cl bonded to the surface's Hf at 2.58 Å, with 1 Cl–Cl bond much stretched, with 1 Hf–O bond of the slab opened; counted from a metastable form of the clean slab; the search also met a lower product of a reaction, at -2.40 eV in r²SCAN+rVV10; its class is unchecked against measurements; its own record has a doubt", "r²SCAN+rVV10": -1.01, "rev-vdW-DF2": -0.84, "RPBE-D3": -0.57, "HSE06-D3": -0.77, "ωB97M-V": -0.55}, {"member": "BCl3", "note": "0.9 per nm²; B bonded to the surface's O at 1.39 Å, with 1 Hf–O bond of the slab opened; counted from a metastable form of the clean slab; the search also met a lower product of a reaction, at -4.66 eV in r²SCAN+rVV10; its class is unchecked against measurements", "r²SCAN+rVV10": -3.03, "rev-vdW-DF2": -2.56, "RPBE-D3": -2.11, "HSE06-D3": -3.15, "ωB97M-V": -3.11}], "agreement": {"margin": 0.05, "all methods": {"on_each_member's_sign": {"agree": 2, "disagree": 0}, "on_each_pair's_order": {"agree": 1, "disagree": 0}}, "rev-vdW-DF2 against r²SCAN+rVV10": {"on_each_member's_sign": {"agree": 2, "disagree": 0}, "on_each_pair's_order": {"agree": 1, "disagree": 0}, "mean_difference": 0.32, "mean_absolute_difference_as_percent_of_the_mean_size": 15.8, "mean_absolute_difference_in_changes_between_members_as_percent_of_their_mean_size": 14.9}, "RPBE-D3 against r²SCAN+rVV10": {"on_each_member's_sign": {"agree": 2, "disagree": 0}, "on_each_pair's_order": {"agree": 1, "disagree": 0}, "mean_difference": 0.68, "mean_absolute_difference_as_percent_of_the_mean_size": 33.7, "mean_absolute_difference_in_changes_between_members_as_percent_of_their_mean_size": 23.8}, "HSE06-D3 against r²SCAN+rVV10": {"on_each_member's_sign": {"agree": 2, "disagree": 0}, "on_each_pair's_order": {"agree": 1, "disagree": 0}, "mean_difference": 0.06, "mean_absolute_difference_as_percent_of_the_mean_size": 8.9, "mean_absolute_difference_in_changes_between_members_as_percent_of_their_mean_size": 17.8}, "ωB97M-V against r²SCAN+rVV10": {"on_each_member's_sign": {"agree": 2, "disagree": 0}, "on_each_pair's_order": {"agree": 1, "disagree": 0}, "mean_difference": 0.19, "mean_absolute_difference_as_percent_of_the_mean_size": 13.4, "mean_absolute_difference_in_changes_between_members_as_percent_of_their_mean_size": 26.7}}}]}